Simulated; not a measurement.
{"property": "segregation of a dopant, solute or vacancy to a planar fault", "host": "GaP", "host_structure": "zinc-blende", "fault": "antiphase boundary on (1 1 0)", "guest": "interstitial Li, at a charge of +1", "series": ["Interstitials at the antiphase boundary on (1 1 0) in zinc-blende GaP"], "definition": "A segregation energy is that of the cell with the guest at a site, less that with it at the reference, 8.7 Å from the fault's middle. A negative one means that the fault binds the guest. The two elements change places across the boundary, so that as built like atoms bond, as many of each. As the clean fault relaxed, its two sides moved 0.4 Å sideways from the ideal structure's. The cell has a uniform background of opposite charge, and no free carriers. The record is for this charge alone, which needn't be the stable one.", "method": "r²SCAN in VASP 6.6.1, with plane waves and PAW, in a fixed periodic cell of 216 sites, in which the faults lie 17 Å apart and the guest 10.9 Å from its images. The learned potential PET-MAD, which knows no charge, relaxed 39 starts, in the empty spheres and bonds near the fault and far from it. r²SCAN relaxed every atom from 21 starts, among them the potential's lowest forms, shaken and without symmetry. It took the PAW files P, Ga and Li_sv, and our own optimiser moved the atoms. Any Bader charges are critic2's, on VASP's grid, and any moments are within the PAW spheres. The plane waves had a cutoff of 520 eV, with Gaussian smearing of 0.01 eV, and energies are taken to zero width. The k-mesh was 2×2×1, shifted off Γ. Each final structure was run with and without spin, unless it had closed shells and a gap of over 0.4 eV, and the lower state kept. HSE06 and PBEsol repeated the main sites as single points on r²SCAN's structures, at 520 and 520 eV. The structures were scaled by 1.001 for PBEsol, which brings the pure host to that functional's own volume. HSE06 began from r²SCAN's spin, at the one k-point (¼, ¼, ¼) and with a coarser grid for the orbitals, and its energies add r²SCAN's change from those to its own mesh and grid. There is no spin–orbit coupling, and no vibration or temperature. Neighbours are listed out to 2.89 Å, or to 1.22 times the nearest one's distance if that is more. The clean fault's and the perfect crystal's values are from smaller cells, with their own meshes and cutoffs. VASP's warning BRMIX is harmless where it comes from starting a charged cell with neutral atoms' densities.", "known_errors": "No segregation energy has been checked against a measurement. Wider or longer cells moved ten guests' energies by 0.003 eV (3%) on average, and at most by 0.019. A search with about three times the starts, and harder shakes, changed one of 32 cases drawn at random by over 0.01 eV: an interstitial H, by 0.08. None of those guests had a lone pair. Any checks and tests that are quoted were made in another program, our DFT code, on like cells. On 33 cases in semiconductors, the two programs' segregation energies differed on average by 0.005 eV (2%) in r²SCAN and 0.004 (2%) in HSE06, and at most by 0.04 of 1.5 eV.", "segregation_energy_on_the_lowest_site_found_in_the_fault's_own_layers_eV": {"r2SCAN": 0.139, "HSE06": 0.139, "PBEsol": 0.138}, "agreement": "The methods agree on the sign. They span 0.001, or 1% of their mean size.", "lowest_site_near_the_fault": {"height_ang": 4.83, "segregation_energy_eV": {"r2SCAN": -0.012, "HSE06": -0.011, "PBEsol": -0.011}}, "sites": [{"height_ang": -0.9, "segregation_energy_eV": {"r2SCAN": 0.15}, "r2SCAN": {"neighbours_ang": "1 Ga at 2.473, 1 Ga at 2.485, 1 P at 2.487, 1 Ga at 2.507, 1 P at 2.718, 1 Ga at 2.719, 1 Ga at 2.732, 1 P at 2.745, 1 P at 2.787, 1 P at 2.803", "bader_charge_e": 0.9, "gap_on_a_mesh_that_misses_the_band_edges_eV": 1.41}}, {"height_ang": 1.06, "segregation_energy_eV": {"r2SCAN": 0.139, "HSE06": 0.139, "PBEsol": 0.138}, "r2SCAN": {"neighbours_ang": "1 P at 2.385, 2 P at 2.404, 1 Ga at 2.450, 1 Ga at 2.733, 2 Ga at 2.753, 1 P at 2.809, 1 Ga at 2.820, 1 P at 2.832", "bader_charge_e": 0.9, "gap_on_a_mesh_that_misses_the_band_edges_eV": 1.4}}, {"height_ang": -1.95, "segregation_energy_eV": {"r2SCAN": 0.721}, "r2SCAN": {"neighbours_ang": "1 P at 2.301, 2 P at 2.319, 3 Ga at 2.424", "bader_charge_e": 0.9, "gap_on_a_mesh_that_misses_the_band_edges_eV": 1.33}}, {"height_ang": 2.88, "segregation_energy_eV": {"r2SCAN": 0.168}, "r2SCAN": {"neighbours_ang": "3 Ga at 2.527, 1 Ga at 2.556, 1 P at 2.685, 2 P at 2.720, 2 P at 2.732, 1 P at 2.758", "bader_charge_e": 0.9, "gap_on_a_mesh_that_misses_the_band_edges_eV": 1.42}}, {"height_ang": -2.92, "segregation_energy_eV": {"r2SCAN": 0.116}, "r2SCAN": {"neighbours_ang": "3 P at 2.387, 1 P at 2.409, 1 Ga at 2.775, 2 Ga at 2.801, 1 Ga at 2.824, 1 Ga at 2.834, 1 Ga at 2.840", "bader_charge_e": 0.9, "gap_on_a_mesh_that_misses_the_band_edges_eV": 1.43}}, {"height_ang": 4.83, "segregation_energy_eV": {"r2SCAN": -0.012, "HSE06": -0.011, "PBEsol": -0.011}, "r2SCAN": {"neighbours_ang": "2 P at 2.389, 1 P at 2.399, 1 P at 2.410, 2 Ga at 2.792, 1 Ga at 2.797, 1 Ga at 2.803, 1 Ga at 2.811, 1 Ga at 2.818", "bader_charge_e": 0.9, "gap_on_a_mesh_that_misses_the_band_edges_eV": 1.49}}, {"height_ang": -4.85, "segregation_energy_eV": {"r2SCAN": 0.222}, "r2SCAN": {"neighbours_ang": "1 Ga at 2.492, 1 Ga at 2.505, 1 Ga at 2.511, 1 Ga at 2.521, 1 P at 2.698, 2 P at 2.713, 1 P at 2.717, 1 P at 2.724, 1 P at 2.745", "bader_charge_e": 0.9, "gap_on_a_mesh_that_misses_the_band_edges_eV": 1.48}}, {"height_ang": -6.78, "segregation_energy_eV": {"r2SCAN": 0.016}, "r2SCAN": {"neighbours_ang": "1 P at 2.391, 2 P at 2.405, 1 P at 2.411, 1 Ga at 2.780, 3 Ga at 2.792, 1 Ga at 2.796, 1 Ga at 2.810", "bader_charge_e": 0.9, "gap_on_a_mesh_that_misses_the_band_edges_eV": 1.56}}, {"height_ang": 8.69, "segregation_energy_eV": {"r2SCAN": 0.217}, "r2SCAN": {"neighbours_ang": "1 Ga at 2.503, 1 Ga at 2.508, 2 Ga at 2.513, 1 P at 2.697, 1 P at 2.709, 1 P at 2.715, 1 P at 2.722, 1 P at 2.728, 1 P at 2.747", "bader_charge_e": 0.9, "gap_on_a_mesh_that_misses_the_band_edges_eV": 1.64}}, {"height_ang": 8.7, "role": "the reference", "stands_at_eV": 0.0, "r2SCAN": {"neighbours_ang": "2 P at 2.393, 2 P at 2.400, 3 Ga at 2.795, 2 Ga at 2.806, 1 Ga at 2.814", "bader_charge_e": 0.9, "gap_on_a_mesh_that_misses_the_band_edges_eV": 1.63}}], "clean_fault_r2SCAN": {"energy_mJ_per_m2": 569, "expansion_along_the_normal_ang": 0.016, "volume_for_each_site_ang3": 20.44}, "perfect_crystal_r2SCAN": {"space_group": "F-43m (216)", "unstrained_cell_to_which_the_indices_refer": {"a_ang": 5.466, "b_ang": 5.466, "c_ang": 5.466, "alpha": 90.0, "beta": 90.0, "gamma": 90.0}, "bulk_modulus_at_fixed_shape_and_sites_GPa": 91, "unstrained_gap_on_its_own_denser_mesh_eV": 1.9}, "structures_r2SCAN": {"about": "The atoms are those nearest the guest, in Å from it, with z along the fault's normal.", "cell_ang": [[0.0, 10.933, 0.0], [-11.596, 0.0, 0.0], [0.0, 0.0, 34.819]], "at_a_height_of_1.06_ang": ["Li 0.000 0.000 0.000", "P -1.956 1.362 -0.100", "P 1.981 1.356 -0.100", "P 0.016 -1.483 1.893", "Ga 0.018 -1.252 -2.106", "Ga -1.975 -0.113 1.885", "Ga 2.006 -0.115 1.882", "Ga 0.018 -2.749 -0.149", "P -1.919 0.247 -2.036", "Ga 0.016 2.816 -0.143", "P 1.953 0.245 -2.036"], "at_the_reference": ["Li 0.000 0.000 0.000", "P -1.953 1.381 0.007", "P 0.005 -1.389 -1.948", "P 1.963 1.379 0.007", "P 0.006 -1.388 1.959", "Ga 0.006 2.794 0.008", "Ga 0.005 -2.794 0.006", "Ga -1.970 -0.001 -1.987", "Ga 1.980 -0.002 -1.987", "Ga -1.969 -0.001 2.000", "Ga 1.980 -0.002 2.000"]}, "run_times": ["r²SCAN relaxation of the perfect crystal, in VASP (2 atoms): 101 s on 16 vCPUs (AMD EPYC).", "a search of a boundary's structures on the learned potential PET-MAD (36 atoms): 53 s on 16 vCPUs (AMD EPYC).", "r²SCAN relaxation of a fault, with single points of it and of the perfect crystal, in VASP (36 atoms): 2,203 s on 32 vCPUs (AMD EPYC).", "a search of a guest's sites and forms on the learned potential PET-MAD (216 atoms): 309 s on 16 vCPUs (AMD EPYC).", "r²SCAN runs of the wide cell without a guest, in VASP, 2 runs (216 atoms): 755 to 2,933 s each on 32 vCPUs (AMD EPYC).", "r²SCAN relaxation and single point of a guest at one site, in VASP, 21 runs (217 atoms): 3,254 to 16,157 s each on 32 vCPUs (AMD EPYC, Intel Xeon).", "HSE06 single points on r²SCAN's structures, in VASP, 3 runs (217 atoms): 4,139 to 4,900 s each on 32 vCPUs (AMD EPYC).", "PBEsol search for the perfect crystal's volume, in VASP (2 atoms): 11 s on 16 vCPUs (AMD EPYC).", "PBEsol single points on r²SCAN's structures, in VASP, 3 runs (217 atoms): 477 to 773 s each on 32 vCPUs (AMD EPYC)."]}